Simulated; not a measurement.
{"title": "Os dissolved in Ti₂AlN", "series": ["Guests in Ti₂AlN, between the sites", "Guests in Ti₂AlN, on the Al site", "Guests in Ti₂AlN, on the N site", "Guests in Ti₂AlN, on the Ti site", "Os in conducting nitrides, between the sites", "Os in conducting nitrides, on a metal's site", "Os in conducting nitrides, on a non-metal's site"], "method": "Plane-wave PAW DFT in our DFT code, in a neutral periodic cell of the ideal crystal, of fixed size, at 0 K, with no zero-point energy or spin–orbit coupling. The learned potential PET-OMat-S 1.0 proposed starting structures, and gives none of the values. r²SCAN relaxed them with quicker settings: a 2×2×2 k-mesh, a smearing of 0.2 eV, coarser grids, larger cores for a host's late metals, and plane waves that fade out around 390 eV. r²SCAN's energies are single points at those structures, on a 6×6×5 mesh (interpolated from a coarser one) with that cutoff at 570 eV and a search for lower electronic and magnetic states, and are extrapolated from a smearing of 0.1 eV to none. PBEsol, RPBE and optB86b-vdW gave single points on the coarse mesh, with spin only where r²SCAN has moments and with those structures stretched to each one's own lattice, and take r²SCAN's correction for the mesh.", "definitions": "A solution energy is that of putting one guest atom in the crystal, and is positive where that costs energy. The guest comes from hexagonal close-packed Os. A removed host atom joins its own pure element (hexagonal close-packed Ti; face-centred cubic Al; N₂ gas), so energies for different sites aren't for one equilibrium. A relaxation volume is by how much the defect would swell the crystal at a fixed shape (which the bulk modulus also assumes), from the cell's pressure. The strain energy is roughly what that swelling would take off the solution energy, and hasn't been taken off.", "known_errors": "These solution energies haven't been checked against measurements. In tests, a final mesh 1.6 times as dense moved 9 solution energies by 0.03 eV on average (0.9% of their size, and 0.06 eV at most). Cells of twice the size moved 15 solution energies by 0.05 eV on average (1.4% of their size, and 0.19 eV at most). VASP in our DFT code's place moved 9 solution energies by 0.01 eV on average (0.3% of their size, and 0.03 eV at most).", "host": {"name": "Ti₂AlN", "structure": "layered MAX phase", "space_group": "P6_3/mmc (194)", "r²SCAN lattice constants, Å": [2.977, 2.977, 13.621], "r²SCAN bulk modulus, GPa": 167, "supercell": "128 sites, at least 11.91 Å from their images", "formation energy, eV per atom": {"r²SCAN": -1.3, "PBEsol": -1.29, "RPBE": -1.07, "optB86b-vdW": -1.28}, "r²SCAN mean Bader charges, e": {"Ti": 1.36, "Al": -0.84, "N": -1.88}}, "sites": {"on the Ti site": {"solution energy, eV": {"against pure Ti": {"r²SCAN": 2.75, "PBEsol": 2.78, "RPBE": 2.68, "optB86b-vdW": 2.73}}, "agreement": "r²SCAN, PBEsol, RPBE and optB86b-vdW put it from 2.68 to 2.78 eV, a spread of 4% of r²SCAN's value.", "in r²SCAN": {"guest's nearest atoms' distances, Å": {"N": [2.2, 2.2, 2.2], "Al": [2.65, 2.65, 2.65]}, "guest's Bader charge, e": -1.81, "guest's Bader volume, Å³": 25.3, "guest's moment, μB": 0.0, "relaxation volume, Å³": -4.0, "those distances in the perfect crystal, Å": {"N": [2.08, 2.08, 2.08]}, "guest's distance from the site, Å": 0.18, "largest move of a host atom, Å": 0.05, "strain energy of the fixed cell, eV": 0.0, "atoms around the guest (x y z from it, Å)": "N 0.00 1.74 1.35; N -1.51 -0.87 1.35; N 1.50 -0.87 1.35; Al 1.45 0.84 -2.05; Al -1.45 0.84 -2.05; Al 0.00 -1.68 -2.05; Ti -2.96 0.00 0.18; Ti -1.48 -2.56 0.18; Ti -1.48 2.56 0.17; Ti 1.48 -2.56 0.17; Ti 1.48 2.56 0.18; Ti 2.96 0.00 0.18; Ti 1.47 0.85 2.50; Ti -1.48 0.85 2.50; Ti -0.01 -1.71 2.50"}}, "on the Al site": {"solution energy, eV": {"against pure Al": {"r²SCAN": 0.64, "PBEsol": 0.84, "RPBE": 0.72, "optB86b-vdW": 0.76}}, "agreement": "r²SCAN, PBEsol, RPBE and optB86b-vdW put it from 0.64 to 0.84 eV, a spread of 31% of r²SCAN's value.", "in r²SCAN": {"guest's nearest atoms' distances, Å": {"Ti": [2.8, 2.8, 2.8, 2.81, 2.81, 2.81], "Al": [2.88, 2.88, 2.89, 2.89, 2.89, 2.89]}, "guest's Bader charge, e": -3.1, "guest's Bader volume, Å³": 31.1, "guest's moment, μB": 0.0, "relaxation volume, Å³": -2.5, "those distances in the perfect crystal, Å": {"Ti": [2.82, 2.82, 2.82, 2.82, 2.82, 2.82], "Al": [2.98, 2.98, 2.98, 2.98, 2.98, 2.98]}, "guest's distance from the site, Å": 0.0, "largest move of a host atom, Å": 0.1, "strain energy of the fixed cell, eV": 0.0, "atoms around the guest (x y z from it, Å)": "Ti -1.46 -0.84 2.23; Ti -1.46 -0.84 -2.24; Ti 1.47 -0.84 2.24; Ti 0.00 1.69 2.24; Ti 1.47 -0.84 -2.24; Ti 0.00 1.69 -2.24; Al 1.43 -2.50 0.00; Al -1.45 2.49 0.00; Al -1.43 -2.51 0.00; Al -2.89 0.02 0.00; Al 2.89 0.02 0.00; Al 1.47 2.49 0.00"}}, "on the N site": {"solution energy, eV": {"against pure N": {"r²SCAN": 8.85, "PBEsol": 8.93, "RPBE": 7.72, "optB86b-vdW": 8.71}}, "agreement": "r²SCAN, PBEsol, RPBE and optB86b-vdW put it from 7.72 to 8.93 eV, a spread of 14% of r²SCAN's value.", "in r²SCAN": {"guest's nearest atoms' distances, Å": {"Ti": [2.22, 2.23, 2.23], "Al": [2.71, 2.72, 2.74]}, "guest's Bader charge, e": -2.95, "guest's Bader volume, Å³": 27.5, "guest's moment, μB": 0.0, "relaxation volume, Å³": 24.5, "those distances in the perfect crystal, Å": {"Ti": [2.08, 2.08, 2.08, 2.08, 2.08, 2.08]}, "guest's distance from the site, Å": 1.29, "largest move of a host atom, Å": 0.52, "strain energy of the fixed cell, eV": 0.19, "atoms around the guest (x y z from it, Å)": "Ti -1.92 -1.11 -0.07; Ti 0.04 2.23 -0.07; Ti 1.95 -1.09 -0.07; Al -1.46 0.87 2.12; Al 0.02 -1.70 2.12; Al 1.50 0.87 2.11; Ti -1.46 0.87 -2.38; Ti 0.02 -1.70 -2.38; Ti 1.51 0.87 -2.38; N -3.03 0.00 -1.32; N -1.51 -2.63 -1.32; N -1.49 2.65 -1.31; N 1.55 -2.62 -1.31; N 1.54 2.65 -1.33; N 3.07 0.01 -1.32; Ti -2.96 1.73 -0.15; Ti 0.02 -3.43 -0.15; Ti 3.01 1.73 -0.15"}}, "added, as an interstitial": {"solution energy, eV": {"r²SCAN": 1.81, "PBEsol": 2.13, "RPBE": 1.89, "optB86b-vdW": 1.93}, "agreement": "r²SCAN, PBEsol, RPBE and optB86b-vdW put it from 1.81 to 2.13 eV, a spread of 18% of r²SCAN's value.", "in r²SCAN": {"form": "The guest lies off the sites, 0.95 Å from the nearest. Empty or shared site: Al (1.0 Å from the guest). An atom of Al lies off the sites, 2.3 Å from the guest.", "guest's nearest atoms' distances, Å": {"Al": [2.3, 2.4, 2.52, 2.74], "Ti": [2.58, 2.58, 2.81, 2.81]}, "guest's moment, μB": 0.0, "relaxation volume, Å³": 12.2, "atoms around the guest (x y z from it, Å)": "Al 2.25 -0.52 0.00; Al -2.38 0.31 0.00; Al -0.60 -2.44 0.00; Ti -0.61 1.11 2.25; Ti -0.61 1.11 -2.25; Al -0.51 2.69 0.00; Ti 0.91 -1.47 -2.21; Ti 0.91 -1.47 2.21; Ti -2.04 -1.44 -2.21; Ti -2.04 -1.44 2.21; Ti 2.40 1.11 2.19; Ti 2.40 1.11 -2.19", "strain energy of the fixed cell, eV": 0.05}}}, "run_times": ["r²SCAN relaxation of the perfect supercell, in our DFT code (128 atoms): 70 s on 16 vCPUs (AMD EPYC).", "r²SCAN single points at the full cutoff, on the fine mesh with a search for lower electronic states, and on the coarse mesh, in our DFT code, 8 runs (128 to 129 atoms): 40 to 61 s each on one H100.", "single points in PBEsol, RPBE, optB86b-vdW, in our DFT code, 5 runs (128 to 129 atoms): 12 to 33 s each on one H100.", "relaxations of a reference crystal or molecule in each functional, in our DFT code, 10 runs (1 to 8 atoms): 6 to 54 s each on 8 vCPUs (AMD EPYC).", "a search for single sites' forms with the learned potential PET-OMat-S 1.0, which only proposes structures, 3 runs (128 atoms): 63 to 112 s each on 4 vCPUs (AMD EPYC).", "r²SCAN relaxations of one site, in our DFT code, 3 runs (128 atoms): 282 to 507 s each on 8 vCPUs (AMD EPYC 9755).", "a search for forms and paths with the learned potential PET-OMat-S 1.0, which only proposes structures (129 atoms): 2,915 s on 8 vCPUs (AMD EPYC).", "a stretch of the search for the lowest path, which is many r²SCAN relaxations and elastic bands, in our DFT code (129 atoms): 177 s on one H100."]}